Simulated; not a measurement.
{"property": "how strain changes a point defect's energies", "host": "silicon", "formula": "Si", "defect": "an interstitial C paired with an interstitial N", "symbol": "C_i–N_i", "method": "Plane-wave PAW DFT, in a supercell of 256 sites with one k-point away from Γ, Gaussian smearing of 0.01 eV and no symmetry, at 0 K and without vibrations, dispersion or spin–orbit coupling. Each charge starts from its own lowest site, structure and spin, which a search of many sites, rebonded shapes and random moves had found in r²SCAN and HSE06, without strain and with an older build. HSE06 relaxed the atoms to 0.005 eV/Å without strain, and to 0.01 at each strain of the series. DD-r²SCAN and r²SCAN each moved the atoms again, without strain. Each method has its own lattice and elastic constants, and its cutoff's middle is 510 eV in HSE06, 570 eV in DD-r²SCAN and 570 eV in r²SCAN. DD-r²SCAN is a dielectric-dependent global hybrid on r²SCAN, whose 8.5% of exact exchange is the inverse of r²SCAN's optical permittivity. G₀W₀ gives only the slope of the host's gap, on r²SCAN's orbitals and lattice and among 6×6×6 k-points, and warned that its gap or screening isn't converged. Each relaxed cell was searched for lower electronic states, with an open shell's net spin held. A strained one starts from the unstrained structure and magnetic order, so another form may come lower under strain. Dipoles come from the stress less the perfect supercell's, averaged over the defect's own symmetry. Charged formation energies have Kumagai and Oba's correction, with r²SCAN's static permittivity and its slope in the strain. Their dipoles take the band edge's own slope, in place of the program's estimated offset.", "known_error": "Against measurements, and as a share of their mean size, HSE06 missed the volumes of 12 dopants in Si, Ge, GaAs and diamond by 20% on average, the pressure shifts of 16 levels in Si, Ge, GaAs and InP by 19%, and the traceless dipoles of 6 defects in Si and diamond by 26%, with every clear sign right. Most of those levels' shifts are largely the band's own. No other host was checked, and so no oxide or nitride.", "definitions": "Strain and stress are positive in tension. The conventional cell's a lies along x and its b in the plane of x and y, and tensors are listed as xx, yy, zz, yz, xz and xy. The elastic dipole is minus the formation energy's slope in the strain, with the atoms' chemical potentials fixed. The relaxation volume is that energy's slope in the pressure, where 1 Å³ is 6.24 meV/GPa. It's the crystal's change of volume at a fixed number of sites. An atom's listed neighbours are only its nearest, and may leave out bonds that are over about a tenth longer. A charged defect's values depend on where its electrons go, and have the Fermi level tied to the valence band's top unless they name the conduction band. Where a strain splits either edge, dipoles and slopes take its mean, while the series takes the highest valence state and the lowest conduction one. Under biaxial strain the crystal is a film on the named plane with a free face, and under uniaxial stress a bar along the named direction with free sides, both by linear elasticity. Slopes are for the printed orientation under each equivalent plane or direction. The series takes at each sign the one that lowers the energy most, as if the defect could turn. Each charge is oriented and turned by itself, so the difference of two charges' printed slopes needn't be a level's.", "notes": [], "host_crystal": {"space_group": "Fd-3m", "a_b_c_Å": {"HSE06": [5.439, 5.439, 5.439], "DD-r²SCAN": [5.438, 5.438, 5.438], "r²SCAN": [5.444, 5.444, 5.444]}, "volume_per_atom_Å3": {"HSE06": 20.11, "DD-r²SCAN": 20.1, "r²SCAN": 20.17}, "bulk_modulus_GPa": {"HSE06": 98, "DD-r²SCAN": 99, "r²SCAN": 97}, "elastic_constants_in_HSE06_GPa": {"C11": 169, "C12": 63, "C44": 81}, "band_gap_eV": {"HSE06": 1.14, "DD-r²SCAN": 1.13, "r²SCAN": 0.77}, "gap_under_pressure_meV_per_GPa": {"HSE06": -17.8, "DD-r²SCAN": -17.0, "r²SCAN": -17.7, "G₀W₀": -15.4}, "dipole_to_add_per_unit_charge_for_the_conduction_band_in_HSE06_eV": [-1.7, -1.7, -1.7, 0.0, 0.0, 0.0]}, "states": [{"charge": 0, "net_spin_μB": 1, "structure_in_HSE06": {"point_group_within_0.04_Å": "m", "in_words": "One C lies between the sites, with 3 Si at 1.79 to 1.84 Å. One N lies between the sites, with 3 Si at 1.72 to 1.76 Å. One Si has 1 N at 1.76 Å, 1 C at 1.81 Å and 2 Si at 2.32 Å, and lies 0.73 Å from a site of Si, which in the perfect crystal has 4 neighbours at a mean 2.35 Å. In all, the count of empty sites is 0, and that of guests and atoms off their own sites 4. The largest moments, in μB, are 0.43 on C.", "nearest_atoms_Å": ["Si -0.31 -0.31 1.17", "C -0.86 -0.86 -0.46", "Si 0.34 0.34 -1.15", "N 0.83 0.83 0.45", "Si 1.99 2.00 0.94", "Si -2.09 -2.09 -0.94", "Si -2.07 0.77 2.21", "Si 0.77 -2.07 2.21"]}, "Bader_charges_and_volumes_in_HSE06": "C -2.34 e and 19.0 Å³; N -2.37 e and 16.9 Å³; Si +1.47 e and 11.8 Å³", "elastic_dipole_eV": {"HSE06": [5.0, 5.0, 20.7, 6.4, 6.4, -1.5], "DD-r²SCAN": [5.0, 5.0, 21.0, 6.5, 6.5, -1.5], "r²SCAN": [4.8, 4.8, 20.7, 6.4, 6.4, -1.4]}, "relaxation_volume_Å3": {"HSE06": 16.8, "DD-r²SCAN": 16.7, "r²SCAN": 16.7}, "slopes_of_the_formation_energy": {"meV_per_%_of_biaxial_strain": {"(0 0 1)": {"HSE06": 53, "DD-r²SCAN": 55, "r²SCAN": 56}, "(0 1 0), (1 0 0)": {"HSE06": -220, "DD-r²SCAN": -224, "r²SCAN": -220}}, "meV_per_%_of_strain_under_uniaxial_stress": {"[1 1 0]": {"HSE06": 41, "DD-r²SCAN": 41, "r²SCAN": 40}, "[1 -1 0]": {"HSE06": 9, "DD-r²SCAN": 10, "r²SCAN": 12}, "[1 0 -1], [0 1 -1]": {"HSE06": -35, "DD-r²SCAN": -36, "r²SCAN": -35}, "[0 1 1], [1 0 1]": {"HSE06": -171, "DD-r²SCAN": -173, "r²SCAN": -171}}}}, {"charge": -1, "net_spin_μB": 0, "structure_in_HSE06": {"point_group_within_0.04_Å": "m", "in_words": "One C lies between the sites, with 3 Si at 1.76 to 1.79 Å. One N lies between the sites, with 3 Si at 1.71 to 1.77 Å. One Si has 1 N at 1.77 Å, 1 C at 1.77 Å and 2 Si at 2.32 Å, and lies 0.68 Å from a site of Si, which in the perfect crystal has 4 neighbours at a mean 2.35 Å. In all, the count of empty sites is 0, and that of guests and atoms off their own sites 4.", "nearest_atoms_Å": ["Si 0.33 -0.33 1.13", "N 0.84 -0.84 -0.46", "Si -0.32 0.32 -1.14", "C -0.85 0.85 0.47", "Si 1.99 -1.99 -0.95", "Si -2.05 2.05 0.93", "Si -2.04 -0.78 -2.24", "Si 0.78 2.04 -2.24"]}, "elastic_dipole_eV": {"HSE06": [3.5, 3.5, 21.4, 6.6, -6.6, 1.1], "DD-r²SCAN": [3.4, 3.4, 21.8, 6.7, -6.7, 1.1], "r²SCAN": [3.1, 3.1, 21.4, 6.6, -6.6, 1.1]}, "relaxation_volume_Å3": {"HSE06": 15.5, "DD-r²SCAN": 15.4, "r²SCAN": 15.3}, "relaxation_volume_with_the_Fermi_level_at_the_conduction_band_Å3": {"HSE06": 18.3, "DD-r²SCAN": 18.1, "r²SCAN": 18.1}, "slopes_of_the_formation_energy": {"meV_per_%_of_biaxial_strain": {"(0 0 1)": {"HSE06": 89, "DD-r²SCAN": 93, "r²SCAN": 94}, "(0 1 0), (1 0 0)": {"HSE06": -223, "DD-r²SCAN": -227, "r²SCAN": -223}}, "meV_per_%_of_strain_under_uniaxial_stress": {"[1 1 0]": {"HSE06": 30, "DD-r²SCAN": 32, "r²SCAN": 33}, "[1 -1 0]": {"HSE06": 54, "DD-r²SCAN": 55, "r²SCAN": 56}, "[1 0 -1], [0 1 1]": {"HSE06": -175, "DD-r²SCAN": -178, "r²SCAN": -174}, "[1 0 1], [0 1 -1]": {"HSE06": -34, "DD-r²SCAN": -35, "r²SCAN": -34}}}}], "levels": [{"transition": "(0/-1)", "above_the_valence_band_eV": {"HSE06": 0.84, "DD-r²SCAN": 0.81, "r²SCAN": 0.59}, "growth_of_its_distance_from_the_valence_band_meV_per_GPa": {"HSE06": -8, "DD-r²SCAN": -8, "r²SCAN": -9}, "growth_of_its_distance_from_the_conduction_band_meV_per_GPa": {"HSE06": -10, "DD-r²SCAN": -9, "r²SCAN": -9}}], "agreement_of_the_methods": "Each of the defect's volumes and slopes has 3 methods. Of the 17 that aren't close to zero, they agree on every sign, and their range is a median 2% of the largest size. They agree on the order of the charges' volumes.", "series_in_HSE06": {"hydrostatic_pressure": {"volume_change_%": [-1.5, 0.0, 1.5], "pressure_GPa": [1.52, 0.0, -1.42], "band_gap_eV": [1.109, 1.136, 1.162], "charge_0": {"change_in_formation_energy_meV": [157, 0, -151], "mean_distance_from_C_to_its_3_nearest_Si_Å": [1.809, 1.814, 1.818], "mean_distance_from_N_to_its_3_nearest_Si_Å": [1.737, 1.741, 1.745]}, "charge_-1": {"change_in_formation_energy_meV": [144, 0, -140], "mean_distance_from_C_to_its_3_nearest_Si_Å": [1.774, 1.777, 1.78], "mean_distance_from_N_to_its_3_nearest_Si_Å": [1.737, 1.741, 1.744]}, "(0/-1)_above_the_valence_band_eV": [0.823, 0.836, 0.847]}, "biaxial_strain_on_(0 0 1)_unless_another_is_named": {"strain_%": [-2.0, -1.0, 0.0, 1.0, 2.0], "stress_GPa": [-3.92, -1.9, 0.0, 1.8, 3.49], "volume_change_per_unit_strain": 1.26, "band_gap_eV": [0.89, 1.015, 1.136, 0.965, 0.8], "rise_of_the_valence_top_beyond_its_mean_slope_meV": [97, 46, 0, 86, 169], "what_spin–orbit_coupling_would_add_to_that_rise_meV": [0, 0, 0, -14, -15], "charge_0": {"plane": ["(0 0 1)", "(0 0 1)", null, "(0 1 0)", "(0 1 0)"], "change_in_formation_energy_meV": [-106, -53, 0, -219, -436], "mean_distance_from_C_to_its_3_nearest_Si_Å": [1.805, 1.809, 1.814, 1.817, 1.82], "mean_distance_from_N_to_its_3_nearest_Si_Å": [1.734, 1.738, 1.741, 1.744, 1.747]}, "charge_-1": {"plane": ["(0 0 1)", "(0 0 1)", null, "(0 1 0)", "(0 1 0)"], "change_in_formation_energy_meV": [-279, -136, 0, -310, -617], "mean_distance_from_C_to_its_3_nearest_Si_Å": [1.772, 1.775, 1.777, 1.78, 1.783], "mean_distance_from_N_to_its_3_nearest_Si_Å": [1.734, 1.737, 1.741, 1.744, 1.747]}, "(0/-1)_above_the_valence_band_eV": [0.664, 0.753, 0.836, 0.746, 0.655]}, "uniaxial_stress_along_[1 1 0]_unless_another_is_named": {"strain_%": [-1.0, 0.0, 1.0], "stress_GPa": [-1.76, 0.0, 1.7], "volume_change_per_unit_strain": 0.59, "band_gap_eV": [1.027, 1.136, 1.048], "rise_of_the_valence_top_beyond_its_mean_slope_meV": [74, 0, 40], "what_spin–orbit_coupling_would_add_to_that_rise_meV": [-13, 0, -5], "charge_0": {"direction": ["[1 1 0]", null, "[0 1 1]"], "change_in_formation_energy_meV": [-40, 0, -172], "mean_distance_from_C_to_its_3_nearest_Si_Å": [1.81, 1.814, 1.816], "mean_distance_from_N_to_its_3_nearest_Si_Å": [1.738, 1.741, 1.743]}, "charge_-1": {"direction": ["[1 -1 0]", null, "[1 0 -1]"], "change_in_formation_energy_meV": [-127, 0, -216], "mean_distance_from_C_to_its_3_nearest_Si_Å": [1.774, 1.777, 1.779], "mean_distance_from_N_to_its_3_nearest_Si_Å": [1.737, 1.741, 1.743]}, "(0/-1)_above_the_valence_band_eV": [0.749, 0.836, 0.792]}}, "run_times": ["HSE06 relaxation and search for lower states of the perfect supercell, in the DFT code (256 atoms): 48 s on one H200.", "HSE06 relaxation and search for lower states, in the DFT code, 2 runs (258 atoms): 52 to 54 s each on one H200.", "HSE06 relaxations and searches for lower states under strain of the perfect supercell, in the DFT code, 7 runs (256 atoms): 78 to 147 s each on one H200.", "HSE06 relaxations and searches for lower states under strain, in the DFT code, 2 runs (258 atoms): 342 to 396 s each on one H200.", "DD-r²SCAN relaxation and search for lower states of the perfect supercell, in the DFT code (256 atoms): 62 s on one H200.", "DD-r²SCAN relaxation and search for lower states, in the DFT code, 2 runs (258 atoms): 60 to 63 s each on one H200.", "r²SCAN relaxation and search for lower states of the perfect supercell, in the DFT code (256 atoms): 229 s on 16 vCPUs (AMD EPYC).", "r²SCAN relaxation and search for lower states, in the DFT code, 2 runs (258 atoms): 209 to 455 s each on 16 vCPUs (AMD EPYC, Intel Xeon)."]}